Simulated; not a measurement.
{"formula": "Sr5Sn2Te2", "space_group": "Cmce", "property": "orbital make-up of the electronic states", "method": {"name": "r²SCAN+rVV10, with Löwdin's projections of the states", "program": "our DFT code", "known_error": "In our tests on 61 crystals, our DFT code and VASP agreed within 0.05 eV on a centre and 1 point on a share nine times in ten, but another choice of orbitals often changes a share by 10 to 60% of itself, and typically moves a centre by 0.1 eV, or by 0.3 for an early metal's d and 0.7 for a metal's p."}, "notes": ["Our DFT code projects the states on free atoms' orbitals, made orthogonal by Löwdin's method, and our own script averages over energy, so counts and shares are approximate.", "A shell's centre is the mean energy of the middle 80% of its filled states, over all its element's atoms, and its marks are the means around their 10% and 90% points. Its count includes its share of the bonds, so a formally empty shell has one too.", "Energies are from the valence-band top, and states are counted down to −17 eV. A shell may have gaps between its marks, so its centre is a mean and needn't be a level. Weight in a distant band can pull a mark far out, and the centre too.", "The shares of the highest filled and the lowest empty state are means over any states that are degenerate with them. Those within 0.3 eV can differ, since a flatter band nearby can outweigh that state.", "The rest of the states lies in shells that aren't named, such as most elements' outer s, or in no orbital, as between the atoms. Most metals' empty p shells aren't projected on, so their neighbours' counts and shares take in part of that weight.", "The empty d shell of Sr is projected on for the shares, and not for the counts.", "The d shell of Sr is wide enough to take in part of the neighbours' states, so its weight in the filled states can be too high.", "These states are calculated without spin–orbit coupling, which would split Sn 5p and Te 5p.", "The remaining notes are on the crystal's structure and ground state.", "Without spin–orbit coupling, a narrow gap in r²SCAN+rVV10 of a compound of Sb, Te, Hg or Tl can be too wide as well as too narrow."], "structure": {"cell": {"a": 16.917, "b": 8.662, "c": 8.679}, "sites": [["Sr", "4a", 0, 0, 0], ["Sr", "16g", 0.1355, 0.1706, 0.3324], ["Sn", "8f", 0, 0.1219, 0.6219], ["Te", "8d", 0.2048, 0, 0]], "relaxed_in": "r²SCAN+rVV10", "starting_structure": "a guess, made by putting other elements into another crystal's structure, and relaxing or resizing it with learned potentials"}, "values": {"filled_shells": {"Sn 5s": {"electrons_per_atom": 1.6, "centre_eV": -6.54, "lower_mark_eV": -7.6, "upper_mark_eV": -4.9}, "Sn 5p": {"electrons_per_atom": 4.1, "centre_eV": -1.03, "lower_mark_eV": -2.7, "upper_mark_eV": -0.2}, "Te 5s": {"electrons_per_atom": 1.8, "centre_eV": -11.3, "lower_mark_eV": -11.4, "upper_mark_eV": -11.2}, "Te 5p": {"electrons_per_atom": 5.4, "centre_eV": -2.95, "lower_mark_eV": -3.6, "upper_mark_eV": -2.0}}, "shares_within_0.3_eV_of_the_valence_band_top_percent": {"Sn 5p": 55, "Sr 4d": 39, "Te 5p": 2, "the rest": 4}, "shares_within_0.3_eV_of_the_conduction_band_bottom_percent": {"Sr 4d": 70, "Sn 5p": 17, "Sn 5s": 2, "Te 5p": 1, "the rest": 10}, "shares_of_the_highest_filled_state_percent": {"Sn 5p": 62, "Sr 4d": 33, "the rest": 4}, "shares_of_the_lowest_empty_state_percent": {"Sr 4d": 73, "Sn 5p": 8, "Sn 5s": 2, "Te 5p": 1, "the rest": 17}}, "ground_state": {"method": "r²SCAN+rVV10", "program": "our DFT code", "energy_above_hull_meV_per_atom": 0, "magnetic_order": "none"}, "run_times": {"this_property": ["Our DFT code, r²SCAN+rVV10 single point with density of states, 2 runs (18 atoms, 48 k-points, 448-point k-mesh for the density of states): 56 to 67 s each on 16 vCPUs (AMD EPYC).", "Of these, the runs added for the analysis of the shells (methods run: r²SCAN+rVV10) used 15 vCPU-minutes.", "Of these, the runs added for the analysis of the band edges (methods run: r²SCAN+rVV10) used 18 vCPU-minutes.", "A calculation may also rest on runs that weren't added for it."]}}